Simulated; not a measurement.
{"material": "P6₃/mmc Hf(0001) on P-4m2 Si₃Ge(112) [diamond structure (110)]", "family": "metals on semiconductors and insulators", "design": {"substrate": "Si3Ge", "film": "Hf", "fit": 1}, "method": "One abrupt interface between two stoichiometric slabs in vacuum, at 0 K, with the film strained to the substrate. Indices are on the axes of each space group's standard setting. Each crystal was relaxed beforehand in r²SCAN+rVV10 in VASP. The learned potential PET-MAD ranked its faces and endings, and with D3 chose the arrangement, and but for magnetic metals and some other magnets set the film's thinning and inner displacements and each slab's far face, which DFT holds as they are. r²SCAN+rVV10 in our DFT code (PAW, 480 eV, dipole correction) relaxed up to 6 Å on each side of the interface, and the same atoms of each slab alone, for up to three pairs of endings. The values are those of the pair with the highest work of separation less the cost of its two cuts, which is the potential's less what the bare slabs gain in DFT. Band edges are those of the unstrained bulk crystals in HSE06, plus any spin–orbit shift from r²SCAN in VASP, lined up by the atoms' potentials in each slab's middle, and followed to the interface along any field there.", "check_against_measurements": {"summary": "The barriers were compared with published measurements on 249 pairs, whatever face was measured and with a pair's two barriers related by its measured gap, and were 0.45 eV off for electrons and 0.53 for holes (root mean square), with the largest misses on wide gaps. Their differences between two substrates under one metal beat predicting none, though for electrons only narrowly without the gaps of over 5 eV, but those between two metals on one substrate didn't: they were 0.44 eV off against 0.38, though 70% of those measured at 0.2 eV or more had the right sign. The works were compared with those of 62 pairs, mostly from liquid drops on ceramics or glass and then raised by 28% (the median by which the solid metals' calculated surface energies exceed their liquids' measured surface tensions), and were 0.76 J/m² too high on average, most of all on nitrides, SiC and diamond, and their differences were worse than predicting none (1.04 against 0.54 J/m²). The dipole is unchecked. Where two metals' barriers were calculated to differ by 0.65 eV or more, the measured difference was typically a third of that, so a ranking of metals is the calculation's, and may not hold in real contacts. The 25 electron barriers that were calculated at 0.6 eV or less, with 1.5 eV or more for holes, were 0.5 eV too low on average. About a fifth of the library was added after this comparison: most of its magnets, ordered alloys and semimetals, every crystal of over 24 atoms, and those with Pr, Nd or a noble gas. Eleven electron barriers with those metals, seven of them Cr's, were then 0.77 eV off, or 0.43 without Cr on BN, which was 2.2 eV too low. Three more were stopped unfinished.", "properties": {"electron barrier": {"bar": "missed, with an error in a change of substrate of 0.63 eV, against a bar of 0.40 and 1.31 for predicting no change", "least_change_taken_as_resolved": "0.65 eV"}, "hole barrier": {"bar": "missed, with an error in a change of substrate of 0.80 eV, against a bar of 0.40 and 1.71 for predicting no change", "least_change_taken_as_resolved": "0.8 eV"}}, "failed": {"a barrier's change between two metals on one substrate": "an error of 0.44 eV, against a bar of 0.40 and 0.38 for predicting no change", "work of separation": "an error in a change of 1.04 J/m², against a bar of 0.45 and 0.54 for predicting no change"}}, "known_limit": "Against measurements of liquid metals on crystals with a gap, this method's works of separation did worse than predicting no change. They are those of ideal, clean faces, and can be many times the measured ones, above all on diamond, SiC and nitrides.", "warnings": ["Si₃Ge is a small ordered cell, which stands for a crystal whose mixed atoms are usually disordered. Its gap and band edges may differ from a random one's by a few tenths of an eV.", "Nothing tests how far the two crystals would react in time, or whether this interface could be grown. Other faces, endings or oxygen contents can give very different values."], "caution": "Some of these results are doubtful; see the notes after them.", "substrate": {"formula": "Si3Ge", "space_group": "P-4m2", "lattice_lengths_A": [3.868, 3.868, 5.496], "face": "(112)", "cells_in_the_ending": 1, "outer_planes_before_relaxing": "Si₃Ge, Si₃Ge at 2.0 Å", "on_the_relaxed_bare_face": "each element's outermost atom lies at a depth of 0.0 Å for Ge and 0.3 Å for Si", "hse06_gap_eV": 0.82, "r2scan_rvv10_gap_without_spin_orbit_coupling_eV": 0.47, "spin_orbit_coupling_included": true, "bare_ionisation_energy_eV": 5.24, "bare_electron_affinity_eV": 4.42}, "film": {"formula": "Hf", "space_group": "P6_3/mmc", "lattice_lengths_A": [3.183, 3.183, 5.022], "face": "(0001)", "cells_in_the_ending": 1, "outer_planes_before_relaxing": "Hf, Hf at 2.5 Å", "note": "The lattice lengths are the unstrained crystal's, and the bare levels the strained film's.", "bare_work_function_eV": 4.69}, "fit": "10 cells of Hf(0001) on 2 of Si₃Ge(112), with [1-100] along [1-10], in 84.8 Å² and 154 atoms; the film is strained by −0.8% and −2.5% in the plane and +0.6% along its normal", "values": {"electron_barrier_eV": 0.34, "hole_barrier_eV": 0.49, "work_of_separation_J_per_m2": 3.63, "shortest_distance_across_A": 2.56, "interface_dipole_eV": -0.06}, "standard_errors": {}, "definitions": {"electron_barrier_eV": "The substrate's conduction edge less the Fermi level.", "hole_barrier_eV": "The Fermi level less the substrate's valence edge.", "work_of_separation_J_per_m2": "The energy to part the interface into two relaxed slabs, with the film still strained.", "shortest_distance_across_A": "The shortest distance between an atom of the substrate and one of the film.", "interface_dipole_eV": "How far joining raises the film's levels against the substrate's, from where a common vacuum level puts them."}, "search": ["the learned potential PET-MAD, with D3's dispersion, relaxed 32 placings, and has a work of separation of 3.69 J/m² for this one", "Si₃Ge ends, before relaxing and in one cell of its face, in Si₃Ge, Si₃Ge at 2.0 Å", "Hf ends, before relaxing and in one cell of its face, in Hf, Hf at 2.5 Å", "Si₃Ge's indices are on its ordered cell's axes, and its (112) is the (110) face of its parent diamond structure", "the far face of Si₃Ge, away from the interface, is capped with hydrogen, which the count of atoms includes"], "other_endings": [], "bonding": "shortest distance across 2.56 Å (Hf–Si, the film's atom first); contacts within 1.17 times their covalent radii and 0.7 Å of both atoms' shortest: Hf–Si 18.9 per nm² at 2.56–3.15 Å, Hf–Ge 7.1 per nm² at 2.64–3.26 Å", "structure": {"cell_A": [[5.47, 0.0, 0.0], [0.0, 15.509, 0.0], [0.0, 0.0, 48.0]], "symbols": "Si Ge Si Si Si Ge Si Si Si Ge Si Si Si Ge Si Si Si Ge Si Si Si Ge Si Si Si Ge Si Si Si Ge Si Si Si Ge Si Si Si Ge Si Si Si Ge Si Si Si Ge Si Si H H H H Si Ge Si Si Si Ge Si Si Si Ge Si Si Si Ge Si Si Si Ge Si Si Si Ge Si Si Si Ge Si Si Si Ge Si Si Si Ge Si Si Si Ge Si Si Si Ge Si Si Si Ge Si Si H H H H Hf Hf Hf Hf Hf Hf Hf Hf Hf Hf Hf Hf Hf Hf Hf Hf Hf Hf Hf Hf Hf Hf Hf Hf Hf Hf Hf Hf Hf Hf Hf Hf Hf Hf Hf Hf Hf Hf Hf Hf Hf Hf Hf Hf Hf Hf Hf Hf Hf Hf", "substrate_atoms": 104, "positions_from_the_learned_potential_A": [[1.41, 3.8, 7.8], [2.72, 5.78, 7.82], [2.72, 1.87, 7.83], [1.35, 7.72, 7.84], [4.11, 1.85, 9.72], [0.01, 3.82, 9.73], [5.47, 7.69, 9.75], [4.1, 5.77, 9.76], [1.37, 7.66, 11.65], [2.73, 1.87, 11.67], [2.74, 5.75, 11.68], [1.37, 3.84, 11.7], [4.1, 5.72, 13.59], [0.0, 7.68, 13.61], [0.0, 3.8, 13.61], [4.1, 1.89, 13.63], [1.37, 3.79, 15.53], [2.74, 5.75, 15.55], [2.74, 1.88, 15.55], [1.37, 7.71, 15.57], [4.1, 1.86, 17.47], [0.0, 3.82, 17.49], [0.0, 7.7, 17.49], [4.1, 5.78, 17.51], [1.37, 7.69, 19.41], [2.74, 1.89, 19.43], [2.74, 5.77, 19.43], [1.37, 3.85, 19.45], [4.1, 5.76, 21.35], [0.0, 7.72, 21.36], [0.0, 3.84, 21.36], [4.1, 1.92, 21.38], [1.37, 3.83, 23.28], [2.74, 5.79, 23.3], [2.74, 1.91, 23.3], [1.37, 7.75, 23.32], [4.11, 1.87, 25.22], [0.01, 3.84, 25.23], [0.0, 7.72, 25.24], [4.12, 5.81, 25.27], [1.37, 7.68, 27.15], [2.81, 1.88, 27.24], [2.82, 5.81, 27.23], [1.51, 3.87, 27.1], [4.17, 5.7, 29.19], [0.12, 15.33, 29.21], [0.32, 3.87, 29.04], [4.2, 2.0, 29.23], [0.53, 3.8, 6.59], [3.62, 5.8, 6.58], [3.58, 1.84, 6.61], [0.48, 7.72, 6.62], [1.41, 11.55, 7.8], [2.72, 13.53, 7.82], [2.72, 9.62, 7.83], [1.35, 15.47, 7.84], [4.11, 9.61, 9.72], [0.01, 11.57, 9.73], [5.47, 15.44, 9.75], [4.1, 13.53, 9.76], [1.37, 15.42, 11.65], [2.73, 9.63, 11.67], [2.74, 13.5, 11.68], [1.37, 11.59, 11.7], [4.1, 13.48, 13.59], [0.0, 15.44, 13.61], [0.0, 11.56, 13.61], [4.1, 9.64, 13.63], [1.37, 11.55, 15.53], [2.74, 13.51, 15.55], [2.74, 9.63, 15.55], [1.37, 15.46, 15.57], [4.1, 9.62, 17.47], [0.0, 11.58, 17.49], [5.47, 15.45, 17.49], [4.1, 13.54, 17.51], [1.37, 15.44, 19.41], [2.74, 9.65, 19.43], [2.74, 13.52, 19.43], [1.37, 11.61, 19.45], [4.1, 13.51, 21.35], [0.0, 15.47, 21.36], [0.0, 11.6, 21.36], [4.1, 9.68, 21.38], [1.37, 11.58, 23.28], [2.74, 13.54, 23.3], [2.74, 9.67, 23.3], [1.37, 15.5, 23.32], [4.1, 9.64, 25.2], [5.45, 11.6, 25.23], [5.47, 15.48, 25.24], [4.09, 13.56, 25.26], [1.35, 15.46, 27.17], [2.65, 9.67, 27.09], [2.64, 13.52, 27.1], [1.26, 11.62, 27.25], [3.74, 13.48, 29.1], [0.18, 7.84, 29.19], [5.34, 11.59, 29.18], [3.78, 9.66, 29.14], [0.53, 11.55, 6.59], [3.62, 13.56, 6.58], [3.58, 9.59, 6.61], [0.48, 15.48, 6.62], [4.8, 0.78, 41.42], [3.86, 14.74, 38.98], [4.81, 0.79, 36.41], [3.87, 14.7, 33.92], [4.72, 0.81, 31.55], [4.8, 3.88, 41.42], [3.86, 2.33, 38.98], [4.81, 3.89, 36.41], [3.8, 2.36, 33.91], [4.61, 3.88, 31.33], [2.06, 2.33, 41.42], [1.13, 0.78, 38.98], [2.08, 2.34, 36.41], [1.18, 0.78, 33.83], [2.0, 2.34, 31.17], [4.8, 6.98, 41.42], [3.86, 5.43, 38.98], [4.81, 6.99, 36.41], [3.79, 5.42, 33.9], [4.69, 6.96, 31.51], [2.06, 5.43, 41.42], [1.13, 3.88, 38.98], [2.08, 5.44, 36.41], [1.08, 3.88, 33.76], [1.99, 5.42, 31.16], [4.8, 10.09, 41.42], [3.86, 8.54, 38.98], [4.81, 10.09, 36.41], [3.87, 8.56, 33.92], [4.94, 10.05, 31.41], [2.06, 8.53, 41.42], [1.13, 6.98, 38.98], [2.08, 8.54, 36.41], [1.15, 6.98, 33.82], [2.11, 8.54, 31.33], [4.8, 13.19, 41.42], [3.86, 11.64, 38.98], [4.81, 13.19, 36.41], [3.86, 11.64, 33.83], [4.93, 13.22, 31.37], [2.06, 11.64, 41.42], [1.13, 10.09, 38.98], [2.08, 11.64, 36.41], [1.17, 10.11, 33.84], [2.15, 11.64, 31.13], [2.06, 14.74, 41.42], [1.13, 13.19, 38.98], [2.08, 14.74, 36.41], [1.16, 13.17, 33.83], [2.12, 14.72, 31.31]], "relaxed_positions_A": [[1.41, 3.8, 7.8], [2.72, 5.78, 7.82], [2.72, 1.87, 7.83], [1.35, 7.72, 7.84], [4.11, 1.85, 9.72], [0.01, 3.82, 9.73], [5.47, 7.69, 9.75], [4.1, 5.77, 9.76], [1.37, 7.66, 11.65], [2.73, 1.87, 11.67], [2.74, 5.75, 11.68], [1.37, 3.84, 11.7], [4.1, 5.72, 13.59], [0.0, 7.68, 13.61], [0.0, 3.8, 13.61], [4.1, 1.89, 13.63], [1.37, 3.79, 15.53], [2.74, 5.75, 15.55], [2.74, 1.88, 15.55], [1.37, 7.71, 15.57], [4.1, 1.86, 17.47], [0.0, 3.82, 17.49], [0.0, 7.7, 17.49], [4.1, 5.78, 17.51], [1.37, 7.69, 19.41], [2.74, 1.89, 19.43], [2.74, 5.77, 19.43], [1.37, 3.85, 19.45], [4.1, 5.76, 21.35], [0.0, 7.72, 21.36], [0.0, 3.84, 21.36], [4.1, 1.92, 21.38], [1.37, 3.83, 23.28], [2.74, 5.79, 23.3], [2.74, 1.91, 23.3], [1.37, 7.75, 23.32], [4.11, 1.88, 25.22], [0.02, 3.84, 25.24], [-0.0, 7.72, 25.24], [4.12, 5.81, 25.25], [1.38, 7.68, 27.14], [2.82, 1.89, 27.24], [2.83, 5.8, 27.22], [1.5, 3.87, 27.11], [4.13, 5.7, 29.2], [0.18, 15.37, 29.25], [0.31, 3.88, 29.07], [4.17, 2.01, 29.23], [0.53, 3.8, 6.59], [3.62, 5.8, 6.58], [3.58, 1.84, 6.61], [0.48, 7.72, 6.62], [1.41, 11.55, 7.8], [2.72, 13.53, 7.82], [2.72, 9.62, 7.83], [1.35, 15.47, 7.84], [4.11, 9.61, 9.72], [0.01, 11.57, 9.73], [5.47, 15.44, 9.75], [4.1, 13.53, 9.76], [1.37, 15.42, 11.65], [2.73, 9.63, 11.67], [2.74, 13.5, 11.68], [1.37, 11.59, 11.7], [4.1, 13.48, 13.59], [0.0, 15.44, 13.61], [0.0, 11.56, 13.61], [4.1, 9.64, 13.63], [1.37, 11.55, 15.53], [2.74, 13.51, 15.55], [2.74, 9.63, 15.55], [1.37, 15.46, 15.57], [4.1, 9.62, 17.47], [0.0, 11.58, 17.49], [5.47, 15.45, 17.49], [4.1, 13.54, 17.51], [1.37, 15.44, 19.41], [2.74, 9.65, 19.43], [2.74, 13.52, 19.43], [1.37, 11.61, 19.45], [4.1, 13.51, 21.35], [0.0, 15.47, 21.36], [0.0, 11.6, 21.36], [4.1, 9.68, 21.38], [1.37, 11.58, 23.28], [2.74, 13.54, 23.3], [2.74, 9.67, 23.3], [1.37, 15.5, 23.32], [4.1, 9.64, 25.21], [5.45, 11.6, 25.24], [5.47, 15.48, 25.25], [4.09, 13.56, 25.26], [1.36, 15.47, 27.18], [2.66, 9.67, 27.11], [2.64, 13.52, 27.12], [1.25, 11.62, 27.26], [3.77, 13.53, 29.13], [0.27, 7.78, 29.24], [5.37, 11.59, 29.21], [3.79, 9.62, 29.18], [0.53, 11.55, 6.59], [3.62, 13.56, 6.58], [3.58, 9.59, 6.61], [0.48, 15.48, 6.62], [4.77, 0.78, 41.43], [3.84, 14.74, 38.99], [4.79, 0.78, 36.42], [3.84, 14.69, 33.92], [4.68, 0.8, 31.56], [4.77, 3.88, 41.43], [3.84, 2.33, 38.99], [4.79, 3.88, 36.42], [3.76, 2.35, 33.92], [4.59, 3.88, 31.38], [2.04, 2.33, 41.43], [1.1, 0.78, 38.99], [2.05, 2.33, 36.42], [1.15, 0.78, 33.8], [2.0, 2.34, 31.23], [4.77, 6.98, 41.43], [3.84, 5.43, 38.99], [4.79, 6.99, 36.42], [3.76, 5.43, 33.91], [4.65, 6.98, 31.51], [2.04, 5.43, 41.43], [1.1, 3.88, 38.99], [2.05, 5.44, 36.42], [1.05, 3.88, 33.74], [1.99, 5.43, 31.22], [4.77, 10.08, 41.43], [3.84, 8.53, 38.99], [4.79, 10.09, 36.42], [3.84, 8.57, 33.93], [4.93, 10.05, 31.44], [2.04, 8.53, 41.43], [1.1, 6.98, 38.99], [2.05, 8.54, 36.42], [1.13, 6.99, 33.79], [2.12, 8.57, 31.37], [4.77, 13.18, 41.43], [3.84, 11.63, 38.99], [4.79, 13.19, 36.42], [3.83, 11.64, 33.82], [4.93, 13.23, 31.41], [2.04, 11.63, 41.43], [1.1, 10.08, 38.99], [2.05, 11.64, 36.42], [1.15, 10.11, 33.86], [2.12, 11.64, 31.25], [2.04, 14.74, 41.43], [1.1, 13.19, 38.99], [2.05, 14.74, 36.42], [1.14, 13.18, 33.85], [2.13, 14.71, 31.35]], "largest_force_eV_per_A": 0.048}, "notes_on_the_results": {"warnings": ["Alone, the slab of Si₃Ge has states deep in its gap, as a face that isn't fully reconstructed does. Its bare levels, the dipole and the work may therefore be far from a real surface's, and so may the line-up where the crystals hardly bond."]}, "run_times": ["structure search with the learned potential PET-MAD and D3 (154 atoms): 396 s on 16 vCPUs (AMD EPYC).", "r²SCAN+rVV10 potentials and edges of a bulk crystal in our DFT code (4 atoms): 4 s on 16 vCPUs (AMD EPYC).", "HSE06 band edges of a bulk crystal in our DFT code (4 atoms): 7 s on 16 vCPUs (AMD EPYC).", "r²SCAN+rVV10 relaxation of a slab in our DFT code, 3 runs (50 to 154 atoms): 194 to 664 s each on 16 vCPUs (AMD EPYC, Intel Xeon).", "r²SCAN+rVV10 single point of a slab in our DFT code, 3 runs (50 to 154 atoms): 67 to 496 s each on 16 vCPUs (AMD EPYC, Intel Xeon)."]}